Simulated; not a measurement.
{"formula": "Y3CTe", "space_group": "Cmcm", "property": "orbital make-up of the electronic states", "method": {"name": "r²SCAN, with Löwdin's projections of the states", "program": "our DFT code", "known_error": "In our tests on 61 crystals, our DFT code and VASP agreed within 0.05 eV on a centre and 1 point on a share nine times in ten, but another choice of orbitals often changes a share by 10 to 60% of itself, and typically moves a centre by 0.1 eV, or by 0.3 for an early metal's d and 0.7 for a metal's p."}, "notes": ["Our DFT code projects the states on free atoms' orbitals, made orthogonal by Löwdin's method, and our own script averages over energy, so counts and shares are approximate.", "The values leave out spin–orbit coupling."], "caution": "The crystal's structure or ground state is in some doubt; see the notes after the results.", "values": {"filled_shells": null, "shares_at_the_fermi_level_percent": null}, "structure": {"cell": {"a": 3.848, "b": 12.676, "c": 9.645}, "sites": [["Y", "4c", 0, 0.0513, 0.25], ["Y", "8f", 0, 0.378, 0.0473], ["C", "4a", 0, 0, 0], ["Te", "4c", 0, 0.7466, 0.25]], "relaxed_in": "r²SCAN", "starting_structure": "a guess, made by putting other elements into another crystal's structure, and relaxing or resizing it with learned potentials"}, "ground_state": {"method": "r²SCAN", "program": "our DFT code", "energy_above_hull_meV_per_atom": 0, "magnetic_order": "ferromagnetic", "kind_of_order_is_decided_in_this_method": false}, "notes_on_the_results": {"notes": ["A run for this analysis departs from the ground state's: a moment differs by 0.55 μB. So one of the two isn't converged, or they are in different states. For that reason its figures, which follow, don't count as the crystal's values. Filled states per atom, of the shells that this analysis covers, with their centre, and in brackets their mean energies around the 10% and the 90% mark: Y 4d, 2.1 electrons at −2.06 eV (−7.47 to −0.17); C 2p, 3.4 electrons at −2.09 eV (−2.83 to −1.40); Te 5s, 1.6 electrons at −12.54 eV (−12.85 to −11.56); Te 5p, 4.4 electrons at −4.30 eV (−5.25 to −2.48). Energies are from the Fermi level, and states are counted down to −17 eV. A shell may have gaps between its marks, and a little weight in a distant band can pull either one far out. The d shell of Y is wide enough to take in part of its neighbours' states, so its count can be too high.", "A run for this analysis departs from the ground state's: a moment differs by 0.55 μB. So one of the two isn't converged, or they are in different states. For that reason its figures, which follow, don't count as the crystal's values. States at the Fermi level, per eV and per atom of each element: Y 4d 0.731, C 2p 0.089, Te 5s 0.007 and Te 5p 0.033. So the states there are 84% Y 4d, 3% C 2p, 1% Te 5p and 11% in other orbitals. The d shell of Y is wide enough to take in part of its neighbours' states, so its share can be too high. All the states, of both spins, per eV and atom: 0.522 at the Fermi level. Below it they average 0.865 over 0.3 eV and 0.460 over 1.5 eV, and above it 0.548 and 0.476. Within 1.5 eV of the Fermi level, and averaged over about 0.1 eV, that density is highest (0.95) at −0.15 eV, and stays above half of that from −0.58 to +0.83 eV. It is lowest (0.021) at −1.20 eV.", "The remaining notes are on the crystal's structure and ground state.", "The magnetic order is undecided, since a rougher run with opposed spins, which are slight within the atomic spheres, ended near or below parallel spins and wasn't followed up. DFT often gives a metal weak moments that the real one lacks, so this one's may not be real."]}, "run_times": {"this_property": ["Our DFT code, r²SCAN single point with density of states, 4 runs (10 atoms, 2,268-point k-mesh for the density of states, spin-polarised): from 2.6 min (400 k-points) to 4.5 min (1,350 k-points) on 16 vCPUs (AMD EPYC), summing to 15 min."]}}